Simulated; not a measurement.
{"formula": "AcP2", "space_group": "Cc", "property": "Bader charges", "method": {"name": "r²SCAN+rVV10, with Bader's analysis of the density", "program": "our DFT code", "known_error": "In our tests on over 100 crystals, our DFT code's and VASP's mean charges of an element differed by 0.01 e in the median, and by about 0.3 e at most, in perchlorates, where our DFT code's match a calculation with all the electrons."}, "notes": ["Sites are numbered by element in the order of the structure's list, and are given only where an element's atoms differ by 0.05 e or more.", "A Bader charge is not an oxidation state: in a salt it's usually smaller, and in an alloy it also counts how the atoms share the space.", "Our own script averages the atoms' charges, and gives any maximum of the density on a bond between two like atoms of a non-metal or metalloid to those atoms.", "The values leave out spin–orbit coupling."], "caution": "The crystal's structure or ground state is in some doubt; see the notes after the results.", "structure": {"cell": {"a": 12.892, "b": 14.434, "c": 9.112, "beta": 134.51}, "sites": [["Ac", "4a", 0, 0.0359, 0], ["Ac", "4a", 0.101, 0.4562, 0.9136], ["Ac", "4a", 0.1732, 0.2301, 0.7484], ["Ac", "4a", 0.3754, 0.1898, 0.5518], ["P", "4a", 0.0576, 0.1359, 0.3482], ["P", "4a", 0.2042, 0.3806, 0.3225], ["P", "4a", 0.2909, 0.1307, 0.1413], ["P", "4a", 0.3101, 0.037, 0.9534], ["P", "4a", 0.3198, 0.3725, 0.6525], ["P", "4a", 0.3942, 0.3676, 0.1064], ["P", "4a", 0.4542, 0.2437, 0.2974], ["P", "4a", 0.4591, 0.1137, 0.9583]], "relaxed_in": "r²SCAN+rVV10", "starting_structure": "a guess, made by putting other elements into another crystal's structure, and relaxing or resizing it with learned potentials"}, "values": {"mean_charges_e": {"Ac": 1.86, "P": -0.93}, "charges_of_unlike_sites_e": {"Ac1": 1.89, "Ac2": 1.83, "Ac3": 1.84, "Ac4": 1.87, "P1": -1.22, "P2": -1.22, "P3": -0.77, "P4": -0.65, "P5": -0.64, "P6": -1.17, "P7": -0.6, "P8": -1.15}, "mean_basin_volumes_Å3": {"Ac": 24.5, "P": 25.5}}, "ground_state": {"method": "r²SCAN+rVV10", "program": "our DFT code", "energy_above_hull_meV_per_atom": 0, "magnetic_order": "none"}, "notes_on_the_results": {"notes": ["The remaining notes are on the crystal's structure and ground state.", "Learned potentials relaxed some other structures of this formula and put them higher, and DFT didn't calculate them, so one may still be lower.", "At its size, the gap in r²SCAN+rVV10 is typically 20 to 40% too narrow, by our tests, and can be under half the real one."]}, "run_times": {"this_property": ["Our DFT code, r²SCAN+rVV10 single point with Bader charges (24 atoms, 4×4×4 k-mesh): 83 s on 16 vCPUs (Intel Xeon)."]}}